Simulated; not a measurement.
{"series": "H at the Σ9 (221)[1-10] symmetric tilt boundary of bcc metals", "what_changes": "the host", "about": "These values are gathered from the members' own records, and the series may have further members that aren't given here. A pair of members is compared in the methods that have both. The methods disagree on it if two put it in opposite orders, each by more than any stated margin, and it's otherwise too close to tell if one is within that margin. Signs are counted likewise. A percentage is null where the mean size is within the margin. Agreement between methods doesn't show that they're right.", "quantities": [{"quantity": "segregation energy, in eV: the guest's lowest form at the boundary less its lowest in the bulk, so negative where it's bound", "methods_and_checks": ["r²SCAN relaxations, from a learned potential's search, with the other methods as single points on those structures, scaled to their own lattices. They're at 0 K, with one guest in a small periodic cell. In our tests on 14 cases in metals, twice the area moved the lowest segregation energy by 0.04 eV on average (6% of the mean size, and at most 0.20 eV), and the change in the work of separation by 0.05 eV on average (5% of the mean size, and at most 0.39 eV). Harder searches on other potentials found a form over 0.05 eV lower, in the bulk or at the boundary, in none of 40 random cases, and on the faces in 1 of 40. This sort missed its lab check, of segregation energies in metals. Differences between guests' enthalpies in one metal were off by 0.43 eV, or 139% of their measured size. The median of three of our higher-energy boundaries stood for a polycrystal. Ours is the lowest site's energy at 0 K, while a measurement is made hot, and averages over many sites."], "members": [{"member": "Mo", "r²SCAN": -0.89, "PBEsol": -0.92, "RPBE": -0.84}, {"member": "W", "r²SCAN": -0.96, "PBEsol": -0.99, "RPBE": -0.91}], "agreement": {"margin": 0.05, "all methods": {"on_each_member's_sign": {"agree": 2, "disagree": 0}, "on_each_pair's_order": {"agree": 1, "disagree": 0}}, "PBEsol against r²SCAN": {"on_each_member's_sign": {"agree": 2, "disagree": 0}, "on_each_pair's_order": {"agree": 1, "disagree": 0}, "mean_difference": -0.03, "mean_absolute_difference_as_percent_of_the_mean_size": 3.2, "mean_absolute_difference_in_changes_between_members_as_percent_of_their_mean_size": 0.0}, "RPBE against r²SCAN": {"on_each_member's_sign": {"agree": 2, "disagree": 0}, "on_each_pair's_order": {"agree": 1, "disagree": 0}, "mean_difference": 0.05, "mean_absolute_difference_as_percent_of_the_mean_size": 5.4, "mean_absolute_difference_in_changes_between_members_as_percent_of_their_mean_size": 0.0}}}, {"quantity": "change in the ideal work of separation, in eV for each guest, when the boundary is parted into two free faces, with the guest in its lowest form on or just under either face", "methods_and_checks": ["r²SCAN relaxations, from a learned potential's search, with the other methods as single points on those structures, scaled to their own lattices. They're at 0 K, with one guest in a small periodic cell. In our tests on 14 cases in metals, twice the area moved the lowest segregation energy by 0.04 eV on average (6% of the mean size, and at most 0.20 eV), and the change in the work of separation by 0.05 eV on average (5% of the mean size, and at most 0.39 eV). Harder searches on other potentials found a form over 0.05 eV lower, in the bulk or at the boundary, in none of 40 random cases, and on the faces in 1 of 40. This sort passed its lab check, of the sign of a guest's effect on cohesion in metals. Most of those measurements are loose, and the size of the change is unchecked."], "members": [{"member": "Mo", "r²SCAN": -0.55, "PBEsol": -0.41, "RPBE": -0.54}, {"member": "W", "r²SCAN": -1.03, "PBEsol": -0.88, "RPBE": -1.0}], "agreement": {"margin": 0.05, "all methods": {"on_each_member's_sign": {"agree": 2, "disagree": 0}, "on_each_pair's_order": {"agree": 1, "disagree": 0}}, "PBEsol against r²SCAN": {"on_each_member's_sign": {"agree": 2, "disagree": 0}, "on_each_pair's_order": {"agree": 1, "disagree": 0}, "mean_difference": 0.145, "mean_absolute_difference_as_percent_of_the_mean_size": 18.4, "mean_absolute_difference_in_changes_between_members_as_percent_of_their_mean_size": 2.1}, "RPBE against r²SCAN": {"on_each_member's_sign": {"agree": 2, "disagree": 0}, "on_each_pair's_order": {"agree": 1, "disagree": 0}, "mean_difference": 0.02, "mean_absolute_difference_as_percent_of_the_mean_size": 2.5, "mean_absolute_difference_in_changes_between_members_as_percent_of_their_mean_size": 4.2}}}]}